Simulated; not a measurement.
{"property": "nucleation of a metal on a surface: a small cluster, flat against heaped", "metal": "Al", "atoms": 2, "substrate": "monolayer MoTe₂", "series": ["Al clusters on monolayer MoTe₂, by the number of atoms", "Clusters of 2 atoms on monolayer MoTe₂, by the metal", "Clusters of 2 Al atoms, by the substrate"], "slab": "It's one free-standing layer. Its cell has 48 atoms.", "method": "Plane-wave PAW DFT in our DFT code, with a dipole correction, a 2×2 k-mesh and 0.03 eV of Gaussian smearing, from which the energies are extrapolated to none. r²SCAN+rVV10 (cutoff 450 eV) chose the structures. PBEsol (420 eV) and rev-vdW-DF2 (420 eV) relaxed those again wherever they give a value, with no wider search. Each of these has its own lattice constant. HSE06+D3(BJ) (420 eV) gives single points on r²SCAN+rVV10's structures. In our DFT code each final energy had a search for lower electronic states with collinear spins, which doesn't try every magnetic order. There is no spin–orbit, zero-point or thermal term, and no vibrations were calculated. The free atom is in each method's lowest state, which needn't be the real atom's.", "search": "The learned potentials PET-MAD-S v1.6.0 and PET-OMat-S v1.0.0 (with D3) and a third one relaxed 350 random, grown and altered starts, and any that split or came within 4.3 Å of its periodic image was dropped. r²SCAN+rVV10 at 450 eV on a 1×1 k-mesh shifted off Γ began to relax 6 of their low structures, and went on with 5, of which 2 had the full settings. A potential also chose some of the relaxations' steps, but every structure here ends on DFT's own forces (at most 0.06 eV/Å, or 0.08 in the other relaxed methods).", "definitions": "A cluster is heaped if an atom sits on top of others, or stands over 1.2 Å above one and clearly further from the slab, so an upright one counts. Any other is called flat, and can be tilted, puckered or even three-dimensional. Either may be a saddle. One under which a bond of the slab has parted counts apart, as reacted. Reactions, alloying and defects weren't searched for. But for their difference, the energies are of the lower of flat and heaped, and a positive binding is a gain.", "known_errors": "This method missed our own marks against measurements. In r²SCAN+rVV10, dimers' binding on metals had a median error of 47% (0.09 eV; always guessing the measured median gives 34%), too strong in 6 of 14, with the right sign in 10 of 11 changes over 0.1 eV. Lone atoms' binding, nearly all on metals, had a median error of 26% (0.53 eV; always guessing the measured median gives 15%), too strong in 21 of 26, with the right sign in 48 of 62 changes over 0.1 eV. Whether the flat cluster of six is the lower gave the observed wetting in 50 of 59 pairs, and wrongly said 'wets' in 9 and 'does not wet' in 0, while guessing that metals alone are wetted gets 50. No nitride, silica or passivated face was among these. A search of twice the effort from another seed, on 25 random pairs of this sort, ended over 0.1 eV lower for 8 of 129 structures and as much higher for 1 (by at most 1.2 eV, or 11% of that one's binding against free atoms). It found 6 forms that the first hadn't, and missed 3. With a denser mesh (and a metal one layer thicker) or a wider sheet, the binding per atom of 12 clusters of four against free atoms moved by at most 0.09 eV (2%). Heaped less flat moved by at most 0.11 eV (10% of its mean size), but for one case whose new search missed the lowest heap, by 2.0 eV.", "doubts": ["Some of these results are doubtful; see the notes after them."], "energies_eV": {"binding per atom, against lone adatoms": {"r²SCAN+rVV10": 0.17, "PBEsol": 0.25, "rev-vdW-DF2": 0.23, "HSE06+D3(BJ)": 0.03}, "binding of the last atom, against a lone adatom": {"r²SCAN+rVV10": 0.34, "PBEsol": 0.5, "rev-vdW-DF2": 0.46, "HSE06+D3(BJ)": 0.06}, "energy per atom over the bulk metal": {"r²SCAN+rVV10": 2.13, "PBEsol": 1.99, "rev-vdW-DF2": 1.79}, "binding per atom, against free atoms": {"r²SCAN+rVV10": 1.61, "PBEsol": 1.82, "rev-vdW-DF2": 1.56, "HSE06+D3(BJ)": 1.86}}, "agreement_on_the_sign": {"binding per atom, against lone adatoms": "too close to tell, as a value is within 0.04 eV of zero"}, "forms_not_found": {"heaped": "Of the heaped structures that r²SCAN+rVV10 followed, 1 became flat."}, "structures_in_r²SCAN+rVV10": {"surface_cell_ang": [[14.16, 0.0], [7.08, 12.26]], "flat": {"shape": "a line", "raised_atoms": 0, "distances_between_neighbours_ang": [2.77], "each_atom's_nearest_in_the_slab_ang": ["Te 2.85, Te 2.94", "Te 2.87, Te 2.93"], "heights_over_the_clean_slab's_highest_atom_but_H_ang": [2.18, 2.2], "largest_move_of_a_slab_atom_but_H_ang": 0.16, "bader_charge_e": 1.0, "atoms'_Hirshfeld_moments_muB": [0.3, 0.3], "moment_of_the_cell_muB": 2.0, "highest_filled_and_lowest_empty_level_on_the_mesh_from_the_vacuum_eV": [-4.03, -3.7], "binding_within_the_cluster_lifted_off_and_frozen_eV": 1.63, "binding_of_that_frozen_cluster_to_the_slab_eV": 1.59, "distance_to_its_periodic_image_ang": 11.4, "atoms_from_its_middle_ang": ["Al -0.71 -1.19 -0.01", "Al 0.71 1.19 0.01"], "nearest_slab_atoms_ang": ["Te -2.35 -0.65 -2.27", "Te -0.62 2.39 -2.23", "Te 1.20 -0.70 -2.18", "Te 2.97 2.40 -2.16", "Te -0.60 -3.80 -2.15"]}}, "states_in_HSE06+D3(BJ)": {"flat": {"moment_of_the_cell_muB": 2.0, "highest_filled_and_lowest_empty_level_on_the_mesh_from_the_vacuum_eV": [-4.18, -3.47]}, "clean slab": {"band_edges_from_the_vacuum_on_a_3x3_mesh_through_Gamma_eV": [-5.21, -3.7]}}, "lone_adatom": {"binding_against_the_free_atom_eV": {"r²SCAN+rVV10": 1.44, "PBEsol": 1.57, "rev-vdW-DF2": 1.33, "HSE06+D3(BJ)": 1.83}, "in_r²SCAN+rVV10": {"each_atom's_nearest_in_the_slab_ang": ["Te 2.87, Te 2.87, Te 2.92"], "heights_over_the_clean_slab's_highest_atom_but_H_ang": [1.95], "largest_move_of_a_slab_atom_but_H_ang": 0.21, "bader_charge_e": 0.74, "atoms'_Hirshfeld_moments_muB": [0.0], "moment_of_the_cell_muB": 1.0, "highest_filled_and_lowest_empty_level_on_the_mesh_from_the_vacuum_eV": [-4.07, -3.67]}}, "free_atom's_unpaired_electrons": {"r²SCAN+rVV10": 1.0, "PBEsol": 1.0, "rev-vdW-DF2": 1.0, "HSE06+D3(BJ)": 1.0, "r²SCAN+rVV10 in VASP": 1.0}, "bulk_metal_cohesive_energy_eV": {"r²SCAN+rVV10": 3.74, "PBEsol": 3.81, "rev-vdW-DF2": 3.35}, "clean_slab_in_r²SCAN+rVV10": {"band_edges_from_the_vacuum_on_a_3x3_mesh_through_Gamma_eV": [-5.07, -3.9]}, "notes_on_the_results": {"doubts": ["The program questioned the state or energy of the lone adatom in HSE06+D3(BJ) (dispersion_reference_change)."]}, "run_times": ["relaxations with a learned potential, and not DFT, 6 runs (49 to 50 atoms): 1 to 10 s each on one shared H100.", "search for a cluster's structures on the learned potential PET-MAD-S v1.6.0, 2 runs (49 to 50 atoms): 85 s each on 8 vCPUs (Intel Xeon).", "search for a cluster's structures on the learned potential PET-OMat-S v1.0.0, 2 runs (49 to 50 atoms): 75 to 183 s each on 8 vCPUs (AMD EPYC).", "r²SCAN+rVV10 points of a first look at a cluster, in our DFT code, 5 runs (49 to 50 atoms): 85 to 200 s each on 8 vCPUs (AMD EPYC, AMD EPYC 9755).", "r²SCAN+rVV10 points of a first look at a cluster (first steps chosen on PET-MAD-S v1.6.0, corrected to them), in our DFT code, 3 runs (49 to 50 atoms): 224 to 274 s each on 8 vCPUs (AMD EPYC 9755, Intel Xeon).", "r²SCAN+rVV10 points of a first look at a cluster (first steps chosen on PET-OMat-S v1.0.0, corrected to them), in our DFT code, 4 runs (49 to 50 atoms): 187 to 568 s each on 8 vCPUs (AMD EPYC, AMD EPYC 9755, Intel Xeon).", "r²SCAN+rVV10 points that relax a cluster (first steps chosen on PET-OMat-S v1.0.0, corrected to them), in our DFT code, 2 runs (50 atoms): 121 to 225 s each on 8 vCPUs (AMD EPYC 9755).", "r²SCAN+rVV10 points that relax a cluster (first steps chosen on PET-MAD-S v1.6.0, corrected to them), in our DFT code, 2 runs (49 to 50 atoms): 596 to 1,167 s each on 8 vCPUs (AMD EPYC 9755).", "r²SCAN+rVV10 points that relax a cluster, in our DFT code, 4 runs (49 to 50 atoms): 99 to 998 s each on 8 vCPUs (AMD EPYC 9755).", "r²SCAN+rVV10 points that relax a cluster, with the search for lower states (first steps chosen on PET-MAD-S v1.6.0, corrected to them), in our DFT code, 2 runs (49 to 50 atoms): 541 to 587 s each on 16 vCPUs (AMD EPYC, Intel Xeon).", "r²SCAN+rVV10 points that relax a cluster, with the search for lower states (first steps chosen on PET-OMat-S v1.0.0, corrected to them), in our DFT code (50 atoms): 1,357 s on 16 vCPUs (Intel Xeon).", "PBEsol points that relax a cluster, with the search for lower states (first steps chosen on PET-MAD-S v1.6.0, corrected to them), in our DFT code, 2 runs (49 to 50 atoms): 295 to 793 s each on 16 vCPUs (AMD EPYC, Intel Xeon).", "rev-vdW-DF2 points that relax a cluster, with the search for lower states (first steps chosen on PET-MAD-S v1.6.0, corrected to them), in our DFT code, 2 runs (49 to 50 atoms): 246 to 641 s each on 16 vCPUs (AMD EPYC, Intel Xeon).", "HSE06+D3(BJ) single point of a cluster on its slab, with the search for lower states, in our DFT code, 2 runs (49 to 50 atoms): 78 to 118 s each on one H100.", "r²SCAN+rVV10 single points of a cluster lifted off its slab, with the search for lower states, in our DFT code (2 atoms): 333 s on 8 vCPUs (Intel Xeon).", "r²SCAN+rVV10 scan of a sheet's lattice constant in our DFT code (3 atoms): 17 s on 8 vCPUs (AMD EPYC).", "r²SCAN+rVV10 relaxation of a clean slab in our DFT code (48 atoms): 267 s on 16 vCPUs (AMD EPYC).", "test of whether clusters break a slab's bonds, on the learned potential PET-MAD-S v1.6.0 (52 atoms): 51 s on 4 vCPUs (Intel Xeon).", "test of whether clusters break a slab's bonds, on the learned potential PET-OMat-S v1.0.0 (52 atoms): 36 s on 4 vCPUs (Intel Xeon).", "PBEsol scan of a sheet's lattice constant in our DFT code (3 atoms): 17 s on 8 vCPUs (AMD EPYC).", "PBEsol relaxation of a clean slab in our DFT code, 2 runs (48 atoms): 13 to 83 s each on 16 vCPUs (AMD EPYC).", "rev-vdW-DF2 scan of a sheet's lattice constant in our DFT code (3 atoms): 22 s on 8 vCPUs (AMD EPYC).", "rev-vdW-DF2 relaxation of a clean slab in our DFT code, 2 runs (48 atoms): 18 to 296 s each on 16 vCPUs (AMD EPYC, Intel Xeon).", "r²SCAN+rVV10 single point of a clean slab, with the search for lower states, in our DFT code (48 atoms): 233 s on 16 vCPUs (AMD EPYC).", "r²SCAN+rVV10 states of a free atom in our DFT code (1 atoms): 222 s on 8 vCPUs (AMD EPYC).", "r²SCAN+rVV10 relaxation of a bulk metal in our DFT code (1 atoms): 7 s on 8 vCPUs (AMD EPYC).", "r²SCAN+rVV10 single point of a clean slab, for its band edges, in our DFT code (48 atoms): 7 s on one H200.", "PBEsol single point of a clean slab, with the search for lower states, in our DFT code (48 atoms): 52 s on 16 vCPUs (AMD EPYC).", "PBEsol states of a free atom in our DFT code (1 atoms): 65 s on 8 vCPUs (AMD EPYC).", "PBEsol relaxation of a bulk metal in our DFT code (1 atoms): 5 s on 8 vCPUs (AMD EPYC).", "rev-vdW-DF2 single point of a clean slab, with the search for lower states, in our DFT code (48 atoms): 66 s on 16 vCPUs (AMD EPYC).", "rev-vdW-DF2 states of a free atom in our DFT code (1 atoms): 147 s on 8 vCPUs (AMD EPYC).", "rev-vdW-DF2 relaxation of a bulk metal in our DFT code (1 atoms): 6 s on 8 vCPUs (AMD EPYC).", "HSE06+D3(BJ) single point of a clean slab, with the search for lower states, in our DFT code (48 atoms): 43 s on one H200.", "HSE06+D3(BJ) states of a free atom in our DFT code (1 atoms): 56 s on 8 vCPUs (AMD EPYC).", "HSE06+D3(BJ) single point of a clean slab, for its band edges, in our DFT code (48 atoms): 14 s on one H200."]}